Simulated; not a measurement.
{"material": "amorphous Si₈₆Ta₉Sc₅ oxynitride with 20% N", "family": "silicate, aluminate and oxynitride glasses", "design": {"Al": 0, "Mg": 0, "Sr": 0, "La": 0, "Y": 0, "Sc": 5, "Ta": 9, "Ti": 0, "nitrogen": 20}, "nominal_atomic_percent": {"Si": 30.32, "Ta": 3.17, "Sc": 1.76, "O": 51.8, "N": 12.95}, "method": "One small cell of this glass, which a learned potential quenched from the melt. r²SCAN in the DFT code relaxed the atoms without spin, in a cell whose volume the potential had set, and HSE06 was run on the result. A gap lies between a cell's highest filled and lowest empty levels at Γ, so tail and defect states count. The formation energy is from the elements' crystals and O₂ and N₂ molecules, with no correction. The quench is many orders of magnitude faster than any real melt's, and the glass has no hydrogen or pores, so a deposited film may be denser or lighter. This composition may crystallise, unmix or lose nitrogen when it is really melted.", "check_against_measurements": "None of these values has been checked against measurements.", "atoms_in_the_cell": {"N": 10, "O": 40, "Sc": 1, "Si": 23, "Ta": 3}, "shows_crystalline_order": false, "formation_energy_ev_per_atom": -2.479, "r2scan_gap_ev": 3.072, "hse06_gap_ev": 4.01, "relaxation": {"converged": true, "steps": 12, "energy_change_ev": -0.25, "largest_force_left_ev_per_angstrom": 0.055}, "structure_from_the_learned_potential": {"cubic_cell_side_angstrom": 10.263, "positions_angstrom": {"N": [[2.56, 6.887, 4.367], [10.255, 4.541, 0.361], [4.182, 6.075, 5.982], [5.101, 0.115, 3.07], [6.724, 2.191, 2.02], [4.686, 1.249, 5.649], [0.412, 6.516, 8.644], [10.071, 2.307, 5.778], [0.72, 2.837, 2.943], [2.53, 3.849, 4.981]], "O": [[6.888, 3.558, 9.82], [4.229, 2.662, 2.322], [6.855, 7.114, 2.175], [8.023, 4.763, 1.573], [5.854, 3.914, 5.676], [7.833, 9.885, 2.023], [9.069, 7.061, 0.634], [2.445, 7.8, 6.899], [9.116, 4.131, 3.818], [9.402, 10.077, 5.773], [6.755, 6.149, 9.97], [2.378, 4.435, 1.826], [0.3, 8.577, 3.932], [10.077, 7.576, 6.282], [2.678, 1.158, 3.875], [5.327, 2.325, 7.681], [0.568, 6.317, 2.718], [4.074, 0.101, 8.261], [8.858, 2.157, 0.986], [0.279, 3.811, 8.034], [4.63, 4.671, 0.316], [2.242, 8.458, 2.215], [7.093, 8.832, 7.1], [1.058, 8.527, 10.206], [3.831, 8.91, 0.064], [5.447, 4.972, 8.068], [1.461, 5.454, 6.44], [8.953, 8.736, 8.983], [6.876, 6.28, 6.312], [3.346, 9.307, 5.094], [6.398, 9.67, 9.394], [5.444, 8.126, 5.073], [2.859, 6.624, 0.511], [7.992, 8.178, 4.746], [2.542, 2.029, 7.292], [7.425, 1.825, 5.853], [2.321, 4.576, 9.352], [8.4, 0.745, 7.929], [4.807, 1.013, 0.436], [8.863, 1.377, 3.577]], "Sc": [[6.569, 8.809, 3.087]], "Si": [[8.814, 1.173, 6.392], [5.216, 1.416, 1.969], [8.121, 1.177, 2.153], [5.925, 2.354, 6.122], [3.616, 7.757, 5.54], [7.662, 6.343, 1.042], [9.717, 2.647, 4.087], [6.82, 7.823, 5.893], [7.708, 9.582, 8.415], [1.07, 6.966, 7.123], [0.701, 4.887, 9.194], [4.013, 0.325, 4.361], [7.587, 3.231, 0.973], [2.749, 5.494, 5.314], [4.816, 10.034, 9.675], [4.053, 1.356, 7.26], [9.559, 8.616, 5.168], [2.503, 8.178, 0.64], [5.895, 4.828, 9.582], [5.576, 5.296, 6.502], [3.067, 5.04, 0.463], [1.431, 7.574, 3.311], [9.982, 7.712, 9.706]], "Ta": [[0.011, 4.593, 2.176], [1.299, 3.248, 6.581], [2.607, 2.947, 3.253]]}}, "structure_relaxed_by_dft": {"cubic_cell_side_angstrom": 10.263, "positions_angstrom": {"N": [[2.55, 6.919, 4.373], [10.206, 4.549, 0.386], [4.177, 6.052, 5.95], [5.077, 0.105, 3.078], [6.632, 2.26, 2.1], [4.732, 1.234, 5.686], [0.434, 6.499, 8.657], [10.07, 2.309, 5.761], [0.751, 2.69, 2.853], [2.508, 3.846, 4.946]], "O": [[6.812, 3.565, 9.853], [4.025, 2.519, 2.11], [6.763, 7.232, 2.054], [7.827, 4.846, 1.597], [5.847, 3.9, 5.701], [7.778, 9.969, 2.0], [9.029, 7.065, 0.609], [2.484, 7.756, 6.939], [9.257, 4.144, 3.73], [9.375, 10.063, 5.76], [6.726, 6.186, 9.892], [2.344, 4.473, 1.893], [0.317, 8.627, 3.921], [10.136, 7.579, 6.28], [2.695, 1.121, 4.01], [5.355, 2.305, 7.721], [0.608, 6.407, 2.655], [4.076, 0.084, 8.256], [8.78, 2.269, 1.069], [0.366, 3.782, 8.052], [4.627, 4.729, 0.378], [2.287, 8.539, 2.23], [7.161, 8.817, 7.045], [1.046, 8.514, 10.243], [3.833, 8.902, 0.05], [5.349, 4.958, 8.08], [1.476, 5.427, 6.432], [9.0, 8.724, 8.941], [6.851, 6.263, 6.358], [3.369, 9.299, 5.18], [6.419, 9.582, 9.329], [5.483, 8.121, 5.057], [2.836, 6.642, 0.569], [8.035, 8.111, 4.725], [2.579, 2.049, 7.266], [7.437, 1.834, 5.862], [2.323, 4.562, 9.43], [8.403, 0.737, 7.919], [4.957, 0.933, 0.401], [8.807, 1.411, 3.61]], "Sc": [[6.589, 8.841, 3.076]], "Si": [[8.818, 1.172, 6.387], [5.183, 1.391, 1.947], [8.042, 1.264, 2.183], [5.945, 2.353, 6.168], [3.613, 7.732, 5.558], [7.594, 6.382, 0.995], [9.76, 2.636, 4.032], [6.848, 7.789, 5.864], [7.741, 9.55, 8.374], [1.101, 6.934, 7.134], [0.711, 4.872, 9.236], [4.065, 0.286, 4.42], [7.49, 3.321, 1.039], [2.743, 5.485, 5.262], [4.853, 9.978, 9.642], [4.082, 1.357, 7.283], [9.579, 8.599, 5.162], [2.506, 8.204, 0.658], [5.857, 4.852, 9.581], [5.554, 5.281, 6.516], [3.066, 5.067, 0.517], [1.455, 7.636, 3.296], [9.984, 7.697, 9.717]], "Ta": [[0.235, 4.61, 2.17], [1.318, 3.248, 6.544], [2.577, 2.807, 3.26]]}}, "run_times": ["a learned potential's quench at 7 K/ps in LAMMPS, 4 melts to a run, 4 runs (397 to 400 atoms): 3,427 to 4,502 s each on 4 vCPUs (AMD EPYC).", "a learned potential's quench of 6 small cells in LAMMPS (79 atoms): 339 s on 4 vCPUs (AMD EPYC).", "r²SCAN relaxation, 6 runs (77 to 79 atoms): 27 to 82 s each on 16 vCPUs (AMD EPYC).", "r²SCAN single point, 6 runs (77 to 79 atoms): 6 to 14 s each on 16 vCPUs (AMD EPYC, Intel Xeon).", "HSE06 single point, 6 runs (77 to 79 atoms): 15 to 25 s each on 16 vCPUs (AMD EPYC, Intel Xeon)."]}